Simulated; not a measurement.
{"reaction": "Rh(OH)3F3 + H2O → Rh(OH)4F2 + HF", "what": "Protolysis in the gas: the OH of H2O takes the place of F on Rh, and that leaves with its H.", "about": "One reaction of two uncharged molecules in the gas. The first is a precursor for atomic layer or chemical vapour deposition, a fragment of one or the product of its earlier exchanges, and the other a co-reactant, etchant, by-product or radical that it may meet. Such reactions run where doses overlap, and are only analogues of those on a surface. The reaction was listed by rule, so the same pair may react faster in another way, and its molecules may never have been made. Each is taken as a monomer, though some, such as BH3 and many of Al's, dimerise. Formulas show which atoms are joined, and no multiple bonds.", "method": {"program": "PySCF 2.15.1, in Gaussian basis sets with density fitting. Elements beyond Kr have scalar-relativistic core potentials, and lighter ones no relativity.", "search": "The learned potential OrbMol-v2 searched each molecule's shapes, conformers and spins. It sought the path from random guesses with the bonds half made, and by drawing the free molecules together, and followed each saddle down on both sides. Isomers of one complex are taken to interconvert freely.", "structures": "The lowest few forms of each molecule and the lowest path's saddles were relaxed in ωB97X-D3(BJ), in def2-TZVP with def2-SVP on C and H. So were that path's intermediates, and the reactants' complex and the deepest one where the potential binds them by over 34 kJ/mol, in one whole spin. That functional also gave the harmonic vibrations (by finite differences), the dipoles, the Mayer bond orders and the Hirshfeld charges, whose free atoms are spherical, spin-restricted Hartree–Fock ones.", "energies": "Single points on those structures in def2-TZVPD, with no counterpoise correction. ωB97M-V is the main method, and each molecule has the spin that is lowest in it. Open shells are unrestricted, and so is a singlet saddle, pair's complex or molecule with a partly filled d shell, where ωB97X-D3(BJ) finds that lower. Those states were tested for stability only in that functional, from which the others start. The d⁰ molecules of Cr, Ru and Os were tested too, unless a doubt says otherwise, but are taken as open shells only where all four functionals prefer that by 8 kJ/mol or more, since exact exchange favours it. Other singlet molecules are restricted and untested. r²SCAN has no exact exchange, and usually puts barriers too low. Spin–orbit coupling is left out, but for the levels of free O, OH and halogen atoms, which are from separate first-order PBE0 runs in our DFT code.", "CCSD(T)": "On restricted Hartree–Fock orbitals with a frozen core, in def2-TZVPP, plus MP2's change on going to def2-QZVPP. It isn't extrapolated to a complete basis. Transition metals' outer s and p shells, and the d shells of Ga to Br and In to I, are correlated in these valence bases with no counterpoise correction, which overbinds their saddles and complexes (by up to 26 kJ/mol, or 39%, in a few tests in MP2).", "thermal_terms": "Ideal gases at 1 bar, of rigid rotors with unscaled harmonic vibrations, each in one conformer. The entropy of modes under about 100 cm⁻¹ is damped by Grimme's formula. All the methods share these terms.", "rates": "Transition-state theory from the free reactants over each saddle, with Eckart's tunnelling. That is in series with their meeting, as hard spheres 5 Å across, and with the products' parting, by detailed balance with such a meeting (or for a single product, with its falling apart at kT/h). They're forward rates, in the limit of high pressure, with any complex in a steady state. An error of 10 kJ/mol changes one eightfold at 300 °C. The shared entropies' error can be tenfold too, and isn't in the spread."}, "known_errors": ["Against measurements on small molecules, ωB97M-V missed three of our five marks. Its reaction enthalpies are off by 7 kJ/mol on average (8%) in 27 cases with no transition metal, which passed, and by 20 (24%) in 14 with one, which missed. Its 16 rates of abstraction are off threefold on average, which passed. Its 12 other rates are off twentyfold, and their changes between like cases by 106%, which missed. The worst are its only two of transition metals: Ti(NMe2)4 with NH3 is ten million times too slow, for no known reason, and Fe(CO)4 with H2, which changes spin, 20,000 times too fast. Its 20 activation energies are off by 7 kJ/mol (42%), which missed. In that order CCSD(T), which lacks that Ti case, is off by 6%, 16%, elevenfold, eightfold and 21%. Four more cases have no calculated rate. Nearly all the rates are of silanes and germanes, and none is of Mo, W, Ru, Rh or Ir, nor of an exchange between centres, a silylation, an addition to an oxo or a transfer of O.", "In 47 random cases with a rate, most of them small, a separate search from other random starts gave one over ten times higher in 1 (2%), by 300,000 times, and over ten times lower in 2.", "DFT refines only the potential's lowest saddle for a stage, unless that fails. "], "molecules": {"Rh(OH)3F3": {"spin": "quartet", "other_spins_over_it_kJ_mol": {"doublet, as one determinant that mixes spins (⟨S²⟩ is 1.76 in ωB97M-V), so the pure spin's gap can be far from this": {"ωB97M-V": 1.9, "PW6B95-D3(BJ)": 8.7, "PBE0-D3(BJ)": 5.6, "r²SCAN-D4": -1.7}}, "reacting_bonds": ["Rh–F 1.83 Å, order 0.82"], "charges_e": ["Rh +0.84"], "dipole_D": 2.6, "symmetry_number": 1}, "H2O": {"spin": "singlet", "reacting_bonds": ["H–O 0.96 Å, order 1.00"], "dipole_D": 2.05, "symmetry_number": 2}, "Rh(OH)4F2": {"spin": "doublet", "other_spins_over_it_kJ_mol": {"quartet": {"ωB97M-V": 4.2, "PW6B95-D3(BJ)": -5.8, "PBE0-D3(BJ)": -11.2, "r²SCAN-D4": -16.9}}, "reacting_bonds": ["Rh–O 2.08 Å, order 0.53"], "charges_e": ["Rh +0.80"], "dipole_D": 0.68, "symmetry_number": 1}, "HF": {"spin": "singlet", "reacting_bonds": ["H–F 0.93 Å, order 0.97"], "dipole_D": 1.9, "symmetry_number": 1}}, "reaction_enthalpy_at_298_K_kJ_mol": {"ωB97M-V": -29.6, "PW6B95-D3(BJ)": -21.1, "PBE0-D3(BJ)": -16.1, "r²SCAN-D4": -4.1, "CCSD(T)": -55.4, "range": "51.3 kJ/mol, 203% of their mean size", "signs": "agree"}, "of_which_zero_point_kJ_mol": 2.1, "reaction_entropy_at_298_K_J_mol_K": -15.2, "ωB97M-V_reaction_free_energy_at_1_bar_kJ_mol": {"100 °C": -23.8, "200 °C": -22.0, "300 °C": -20.3, "400 °C": -18.5}, "paths": [{"whole_spin": "doublet", "tries": 384, "path": "The lowest found. A lower one may exist.", "stages": [{"saddle_between": "the reactants' complex and the products' complex, by descents in DFT", "imaginary_mode_cm-1": "388i", "enthalpy_over_the_free_reactants_at_298_K_kJ_mol": {"ωB97M-V": 15.3, "PW6B95-D3(BJ)": 25.6, "PBE0-D3(BJ)": 28.8, "r²SCAN-D4": 22.0, "CCSD(T)": -4.3, "range": "33.1 kJ/mol, 172% of their mean size", "signs": "differ"}, "of_which_zero_point_kJ_mol": 6.0, "entropy_at_298_K_J_mol_K": -173.7, "parting": ["Rh–F 2.17 Å, order 0.43", "H–O 1.27 Å, order 0.38"], "forming": ["Rh–O 2.00 Å, order 0.75", "H–F 1.08 Å, order 0.58"], "charge_on_the_first_reactants_atoms_e": -0.07, "spin_on_them": 0.99, "structure_Å": "Rh 0.00 0.00 0.00; F -1.74 -1.28 -0.11; F 0.47 -0.70 -1.73; F -0.38 0.75 1.74; O -1.19 1.10 -0.83; H -1.26 0.74 -1.74; O 1.18 1.53 -0.22; H 1.11 1.93 0.68; O 1.93 -0.19 0.38; H 2.25 -0.45 -0.51; O 0.11 -1.70 1.05; H 0.03 -1.36 1.96; H -1.06 -1.81 0.55"}]}, {"whole_spin": "quartet", "tries": 384, "path": "The lowest found. A lower one may exist.", "stages": [{"saddle_between": "the reactants' complex and the products' complex, by descents in DFT", "imaginary_mode_cm-1": "198i", "enthalpy_over_the_free_reactants_at_298_K_kJ_mol": {"ωB97M-V": 27.8, "PW6B95-D3(BJ)": 30.5, "PBE0-D3(BJ)": 28.1, "r²SCAN-D4": 22.5, "CCSD(T)": 44.4, "range": "21.9 kJ/mol, 71% of their mean size", "signs": "agree"}, "of_which_zero_point_kJ_mol": 3.5, "entropy_at_298_K_J_mol_K": -150.0, "parting": ["Rh–F 2.63 Å, order 0.17", "H–O 1.46 Å, order 0.22"], "forming": ["Rh–O 2.61 Å, order 0.21", "H–F 1.00 Å, order 0.76"], "other_bonds_between_the_two": ["O–O 2.10 Å, order 0.40"], "charge_on_the_first_reactants_atoms_e": -0.07, "spin_on_them": 2.43, "structure_Å": "Rh 0.00 0.00 0.00; F -0.64 2.11 -1.44; F 0.70 -0.59 -1.61; F -0.47 1.01 1.47; O -1.76 -0.20 -0.59; H -1.96 0.57 -1.16; O -0.19 -1.63 0.77; H -1.10 -1.92 0.58; O 1.87 0.23 0.57; H 2.43 -0.01 -0.18; O 1.55 2.06 -0.39; H 0.28 2.25 -1.08; H 1.54 2.44 0.51"}], "lowest_complexes_found": [{"what": "the reactants' complex", "enthalpy_over_the_free_reactants_at_298_K_kJ_mol": {"ωB97M-V": -70.6, "PW6B95-D3(BJ)": -64.9, "PBE0-D3(BJ)": -68.3, "r²SCAN-D4": -78.7, "range": "13.8 kJ/mol, 20% of their mean size", "signs": "agree"}, "entropy_at_298_K_J_mol_K": -147.4, "parting": ["Rh–F 1.95 Å, order 0.59", "H–O 1.00 Å, order 0.90"], "forming": ["Rh–O 3.16 Å, order 0.04", "H–F 1.64 Å, order 0.10"], "other_bonds_between_the_two": ["O–O 2.12 Å, order 0.41"], "charge_on_the_first_reactants_atoms_e": -0.15, "spin_on_them": 2.67}]}], "rates": {"whole_spin": "quartet", "°C": [100, 200, 300, 400], "log10_rate_constant_cm3_per_molecule_and_s": {"ωB97M-V": [-18.2, -17.2, -16.6, -16.1], "PW6B95-D3(BJ)": [-18.6, -17.5, -16.8, -16.3], "PBE0-D3(BJ)": [-18.2, -17.3, -16.6, -16.1], "r²SCAN-D4": [-17.4, -16.6, -16.1, -15.7], "CCSD(T)": [-20.5, -19.1, -18.1, -17.4], "range": [3.1, 2.5, 2.0, 1.7]}, "ωB97M-V_log10_chance_per_collision": [-8.9, -8.0, -7.4, -6.9], "ωB97M-V_limited_at_300_°C_by": "a saddle", "ωB97M-V_tunnelling_factor_at_the_highest_saddle": [1.0, 1.0, 1.0, 1.0]}, "doubts": ["Some of these results are doubtful; see the notes after them."], "notes_on_the_results": {"doubts": ["Rh(OH)4F2 is lower as a quartet in PW6B95-D3(BJ) (6 kJ/mol) and PBE0-D3(BJ) (11 kJ/mol) and r²SCAN-D4 (17 kJ/mol), but every method's values are for the doublet.", "CCSD(T) is unsure for the quartet saddle, whose T1 diagnostic is 0.059.", "The rate is the quartet path's, which the products in their lowest spins can reach only by a change of spin. That crossing wasn't calculated, and can make it far slower, unless they can first form in that spin at little cost."]}, "run_times": ["search over shapes, conformers and spins, with the learned potential OrbMol-v2, 4 runs (2 to 11 atoms): 12 to 110 s each on 4 vCPUs (AMD EPYC, Intel Xeon).", "ωB97X-D3(BJ) relaxations and vibrations, and single points in four functionals, in PySCF, 2 runs (10 to 11 atoms): 5,091 to 6,587 s each on 16 vCPUs (AMD EPYC, Intel Xeon).", "search for forms with the ligands in other places, with the learned potential OrbMol-v2 (10 atoms): 13 s on 4 vCPUs (AMD EPYC).", "ωB97X-D3(BJ) relaxations and vibrations, and single points in four functionals, in PySCF, 2 runs (2 to 3 atoms): 10 to 18 s each on 4 vCPUs (AMD EPYC).", "search for a reaction's path, with the learned potential OrbMol-v2, 4 runs (13 atoms): 328 to 938 s each on 16 vCPUs (AMD EPYC, Intel Xeon).", "ωB97X-D3(BJ) saddle search and vibrations, and single points in four functionals, in PySCF, 2 runs (13 atoms): 4,969 to 6,385 s each on 8 vCPUs (AMD EPYC).", "CCSD(T) in a triple-zeta basis, and MP2 in that and a quadruple-zeta one, in PySCF, 3 runs (10 to 13 atoms): 9,187 to 13,973 s each on 32 vCPUs (AMD EPYC, Intel Xeon).", "ωB97X-D3(BJ) relaxation of a complex, its vibrations, and single points in four functionals, in PySCF (13 atoms): 2,855 s on 8 vCPUs (AMD EPYC).", "CCSD(T) in PySCF, with no result as it passed its time limit: 24,004 s on 32 vCPUs (AMD EPYC).", "CCSD(T) in a triple-zeta basis, and MP2 in that and a quadruple-zeta one, in PySCF (13 atoms): 17,795 s on 60 vCPUs (Intel Xeon).", "CCSD(T) in a triple-zeta basis, and MP2 in that and a quadruple-zeta one, in PySCF, 2 runs (2 to 3 atoms): 4 to 5 s each on 4 vCPUs (AMD EPYC)."]}